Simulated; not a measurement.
{"reaction": "CoCp(CO)2 + SiH(NH2)3 → CoH(CO)2 + Si(NH2)3(cyclo[CHCHCHCHCH])", "site": "SiH(NH2)3 stands for a hydride on nitride. The surface is silicon nitride.", "what": "Exchange. It breaks Co–C and Si–H, and makes Co–H and Si–C.", "abbreviations": {"Cp": "cyclopentadienyl, C5H5"}, "about": "In area-selective deposition, unwanted growth often starts at a few sites or flaws of the surface that should stay bare. This is one first reaction at such a site, of a precursor, a fragment of one, an inhibitor, a co-reactant or a by-product. The second reactant is a small molecule that stands for one site of a surface, and its other groups only cap the bonds that would go on into the solid. It's free in the gas, so it lacks the solid's stiffness, crowding and neighbouring sites, and a cap that bends round and binds can set a value or a trend. Each molecule is taken as a monomer, though some dimerise, as many of Al's do. The entropies and rates are those of two free molecules, so they don't give a chance of sticking to a surface. The reaction was listed by rule, so the same pair may react faster in another way, and its molecules may never have been made. A complex may be held by a cap, and needn't be the lowest. Formulas show which atoms were joined at the start, and no multiple bonds.", "method": {"program": "PySCF 2.15.1, in Gaussian basis sets with density fitting. Elements beyond Kr have scalar-relativistic core potentials, and lighter ones no relativity.", "search": "The learned potential OrbMol-v2 searched each molecule's shapes, conformers and spins. It sought the path from random guesses with the bonds half made, and by drawing the free molecules together, and followed each saddle down on both sides. Isomers of one complex are taken to interconvert freely.", "structures": "The lowest few forms of each molecule and the lowest path's saddles were relaxed in ωB97X-D3(BJ), in def2-TZVP with def2-SVP on C and H. So were that path's intermediates, and the reactants' complex and the deepest one where the potential binds them by over 34 kJ/mol, in one whole spin. That functional also gave the harmonic vibrations (by finite differences), the dipoles, the Mayer bond orders and the Hirshfeld charges, whose free atoms are spherical, spin-restricted Hartree–Fock ones. A structure that is marked as repeated is ωB97X-V's instead, as are its vibrations.", "energies": "Single points on those structures in def2-TZVPD, with no counterpoise correction. ωB97M-V is the main method, and each molecule has the spin that is lowest in it. Open shells are unrestricted, and so is a singlet saddle, pair's complex or molecule with a partly filled d shell, where ωB97X-D3(BJ) finds that lower. Those states were tested for stability only in that functional, from which the others start. The d⁰ molecules of Cr, Ru and Os were tested too, unless a doubt says otherwise, but are taken as open shells only where all four functionals prefer that by 8 kJ/mol or more, since exact exchange favours it. Other singlet molecules are restricted and untested. r²SCAN has no exact exchange, and usually puts barriers too low. Spin–orbit coupling is left out, but for the levels of free O, OH and halogen atoms, which are from separate first-order PBE0 runs in our DFT code.", "CCSD(T)": "On restricted Hartree–Fock orbitals with a frozen core, in def2-TZVPP, plus MP2's change on going to def2-QZVPP. It isn't extrapolated to a complete basis. Transition metals' outer s and p shells, and the d shells of Ga to Br and In to I, are correlated in these valence bases with no counterpoise correction, which overbinds their saddles and complexes (by up to 26 kJ/mol, or 39%, in a few tests in MP2).", "thermal_terms": "Ideal gases at 1 bar, of rigid rotors with unscaled harmonic vibrations, each in one conformer. The entropy of modes under about 100 cm⁻¹ is damped by Grimme's formula. All the methods share these terms.", "rates": "Transition-state theory from the free reactants over each saddle, with Eckart's tunnelling. That is in series with their meeting, as hard spheres 5 Å across, and with the products' parting, by detailed balance with such a meeting (or for a single product, with its falling apart at kT/h). They're forward rates, in the limit of high pressure, with any complex in a steady state. An error of 10 kJ/mol changes one eightfold at 300 °C. The shared entropies' error can be tenfold too, and isn't in the spread."}, "known_errors": ["Against measurements on small molecules, ωB97M-V missed three of our five marks. Its reaction enthalpies are off by 7 kJ/mol on average (8%) in 27 cases with no transition metal, which passed, and by 20 (24%) in 14 with one, which missed. Its 16 rates of abstraction are off threefold on average, which passed. Its 12 other rates are off twentyfold, and their changes between like cases by 106%, which missed. The worst are its only two of transition metals: Ti(NMe2)4 with NH3 is ten million times too slow, for no known reason, and Fe(CO)4 with H2, which changes spin, 20,000 times too fast. Its 20 activation energies are off by 7 kJ/mol (42%), which missed. In that order CCSD(T), which lacks that Ti case, is off by 6%, 16%, elevenfold, eightfold and 21%. Four more cases have no calculated rate. Nearly all the rates are of silanes and germanes, and none is of Mo, W, Ru, Rh or Ir, nor of an exchange between centres, a silylation, an addition to an oxo or a transfer of O.", "In 47 random cases with a rate, most of them small, a separate search from other random starts gave one over ten times higher in 1 (2%), by 300,000 times, and over ten times lower in 2.", "DFT refines only the potential's lowest saddle for a stage, unless that fails. ", "No site's model was checked against a measurement on a surface. So a small difference between two sites may be chance."], "molecules": {"CoCp(CO)2": {"spin": "singlet", "reacting_bonds": ["Co–C 2.06 Å, order 0.51; summed over that group's 5 donor atoms, 2.08"], "charges_e": ["Co -0.00"], "dipole_D": 2.05, "symmetry_number": 1}, "SiH(NH2)3": {"spin": "singlet", "reacting_bonds": ["Si–H 1.49 Å, order 0.95"], "charges_e": ["Si +0.42"], "dipole_D": 1.11, "symmetry_number": 1}, "CoH(CO)2": {"spin": "triplet", "other_spins_over_it_kJ_mol": {"singlet, as one determinant that mixes spins (⟨S²⟩ is 0.64 in ωB97M-V), so the pure spin's gap can be twice this": {"ωB97M-V": 41.4, "PW6B95-D3(BJ)": 36.6, "PBE0-D3(BJ)": 39.0, "r²SCAN-D4": 19.5}}, "reacting_bonds": ["Co–H 1.58 Å, order 0.88"], "charges_e": ["Co +0.10"], "dipole_D": 2.51, "symmetry_number": 1}, "Si(NH2)3(cyclo[CHCHCHCHCH])": {"spin": "singlet", "reacting_bonds": ["Si–C 1.91 Å, order 0.92"], "charges_e": ["Si +0.45"], "dipole_D": 1.3, "symmetry_number": 1}}, "reaction_enthalpy_at_298_K_kJ_mol": {"ωB97M-V": 174.4, "PW6B95-D3(BJ)": 191.6, "PBE0-D3(BJ)": 181.3, "r²SCAN-D4": 232.7, "CCSD(T)": 266.7, "range": "92.3 kJ/mol, 44% of their mean size", "signs": "agree"}, "of_which_zero_point_kJ_mol": -16.3, "reaction_entropy_at_298_K_J_mol_K": 46.8, "ωB97M-V_reaction_free_energy_at_1_bar_kJ_mol": {"100 °C": 156.9, "200 °C": 152.0, "300 °C": 146.9, "400 °C": 141.7}, "paths": [{"whole_spin": "singlet", "tries": 100, "path": "The lowest found. A lower one may exist.", "stages": [{"saddle_between": "the reactants' complex and the products' complex, by descents in DFT", "imaginary_mode_cm-1": "84i", "enthalpy_over_the_free_reactants_at_298_K_kJ_mol": {"ωB97M-V": 168.4, "PW6B95-D3(BJ)": 171.9, "PBE0-D3(BJ)": 160.1, "r²SCAN-D4": 152.1, "range": "19.8 kJ/mol, 12% of their mean size", "signs": "agree"}, "of_which_zero_point_kJ_mol": 0.8, "entropy_at_298_K_J_mol_K": -204.0, "parting": ["Co–C 2.10 Å, order 0.37; summed over that group's 5 donor atoms, 0.89", "Si–H 2.83 Å, order 0.00"], "forming": ["Co–H 1.49 Å, order 0.74", "Si–C 2.12 Å, order 0.59"], "other_bonds_between_the_two": ["Co–Si 2.45 Å, order 0.38", "C–H 1.85 Å, order 0.17"], "charge_on_the_first_reactants_atoms_e": -0.04, "structure_Å": "Co 0.00 0.00 0.00; C -1.38 -0.65 1.43; H -1.99 -1.34 0.84; C -1.49 0.83 1.40; H -2.51 1.18 1.20; C -0.84 1.27 2.66; H -0.75 2.31 2.97; C -0.28 0.19 3.28; H 0.34 0.21 4.18; C -0.60 -1.01 2.51; H -0.35 -2.03 2.80; C 0.69 -0.08 -1.56; O 1.08 -0.12 -2.64; C 1.50 0.39 0.97; O 2.50 0.59 1.47; N -2.04 1.98 -1.40; H -1.94 1.18 -2.00; H -2.38 2.79 -1.89; Si -0.97 2.25 -0.08; H -1.03 -0.44 -0.98; N -1.74 3.61 0.67; H -1.25 4.16 1.35; H -2.73 3.62 0.82; N 0.61 2.93 -0.22; H 0.64 3.93 -0.42; H 1.36 2.45 -0.69"}]}, {"whole_spin": "triplet", "tries": 224, "path": "The lowest found. A lower one may exist.", "stages": [{"imaginary_mode_cm-1": "55i", "enthalpy_over_the_free_reactants_at_298_K_kJ_mol": {"ωB97M-V": 115.0, "PW6B95-D3(BJ)": 116.8, "PBE0-D3(BJ)": 111.7, "r²SCAN-D4": 155.3, "range": "43.6 kJ/mol, 35% of their mean size", "signs": "agree"}, "of_which_zero_point_kJ_mol": -2.1, "entropy_at_298_K_J_mol_K": -176.3, "parting": ["Co–C 2.34 Å, order 0.27; summed over that group's 5 donor atoms, 0.55", "Si–H 1.57 Å, order 0.68"], "forming": ["Co–H 1.82 Å, order 0.27", "Si–C 2.28 Å, order 0.47"], "other_bonds_between_the_two": ["Co–N 2.14 Å, order 0.36", "Co–Si 2.58 Å, order 0.24", "C–Si 2.68 Å, order 0.16"], "charge_on_the_first_reactants_atoms_e": 0.01, "spin_on_them": 1.88, "structure_Å": "Co 0.00 0.00 0.00; C -2.92 1.09 1.78; H -3.49 0.83 2.67; C -2.97 0.44 0.56; H -3.60 -0.42 0.31; C -2.05 1.08 -0.34; H -1.97 0.88 -1.41; C -1.42 2.12 0.36; H -0.74 2.87 -0.05; C -1.92 2.10 1.71; H -1.84 2.94 2.41; C 0.93 0.57 -1.57; O 1.57 0.90 -2.45; C 0.11 -1.87 -0.19; O 0.14 -3.01 -0.27; N 1.49 0.45 1.48; H 2.24 1.10 1.32; H 1.86 -0.42 1.84; Si 0.00 1.05 2.36; H -0.77 -0.12 1.64; N 0.67 2.66 2.57; H 0.10 3.40 2.95; H 1.60 2.71 2.95; N -0.18 0.38 3.94; H -0.81 -0.39 4.10; H -0.01 0.93 4.76"}]}], "rates": {"whole_spin": "triplet", "°C": [100, 200, 300, 400], "log10_rate_constant_cm3_per_molecule_and_s": {"ωB97M-V": [-32.0, -28.3, -26.0, -24.4], "PW6B95-D3(BJ)": [-33.9, -28.7, -26.2, -24.5], "PBE0-D3(BJ)": [-32.5, -28.0, -25.7, -24.1], "r²SCAN-D4": [-39.7, -33.1, -29.7, -27.5], "range": [7.7, 5.1, 4.0, 3.4]}, "ωB97M-V_log10_chance_per_collision": [-22.5, -18.9, -16.6, -15.0], "ωB97M-V_limited_at_300_°C_by": "a saddle", "ωB97M-V_tunnelling_factor_at_the_highest_saddle": [1.0, 1.0, 1.0, 1.0]}, "doubts": ["Some of these results are doubtful; see the notes after them."], "notes_on_the_results": {"doubts": ["The highest saddle is also held by another of the model's groups (Co–N 2.14 Å, order 0.36). Unless that is a neighbouring group of the site itself, a surface may not offer it, so the saddle may lie too low.", "On the potential the singlet saddle's descent towards the reactants stops in a strained form, about 120 kJ/mol over them. The way between the two wasn't sought, so the barrier may be higher.", "The rate is the triplet path's, which the reactants in their lowest spins can reach only by a change of spin. That crossing wasn't calculated, and can make it far slower.", "The singlet path, which the reactants enter with no crossing, gives a log10 rate constant of -32.2 at 300 °C in ωB97M-V, which is what would remain if they never crossed on the way in."]}, "run_times": ["search over shapes, conformers and spins, with the learned potential OrbMol-v2, 4 runs (6 to 20 atoms): 25 to 104 s each on 4 vCPUs (AMD EPYC, Intel Xeon).", "ωB97X-D3(BJ) relaxations and vibrations, and single points in four functionals, in PySCF, 3 runs (11 to 20 atoms): 147 to 2,814 s each on 8 vCPUs (AMD EPYC).", "ωB97X-D3(BJ) relaxations and vibrations, and single points in four functionals, in PySCF (6 atoms): 1,911 s on 16 vCPUs (AMD EPYC).", "search for a reaction's path, with the learned potential OrbMol-v2, 3 runs (26 atoms): 1,142 to 1,707 s each on 16 vCPUs (AMD EPYC, Intel Xeon).", "ωB97X-D3(BJ) saddle search and vibrations, and single points in four functionals, in PySCF, 2 runs (26 atoms): 8,794 to 8,995 s each on 16 vCPUs (AMD EPYC, Intel Xeon).", "ωB97X-D3(BJ) relaxation of a complex, its vibrations, and single points in four functionals, in PySCF (26 atoms): 5,960 s on 16 vCPUs (Intel Xeon).", "ωB97X-V relaxation of a complex, its vibrations, and single points in four functionals, in PySCF (26 atoms): 6,177 s on 32 vCPUs (Intel Xeon).", "CCSD(T) in a triple-zeta basis, and MP2 in that and a quadruple-zeta one, in PySCF, 2 runs (15 to 20 atoms): 2,659 to 3,223 s each on 32 vCPUs (AMD EPYC).", "CCSD(T) in a triple-zeta basis, and MP2 in that and a quadruple-zeta one, in PySCF, 2 runs (6 to 11 atoms): 273 to 2,408 s each on 8 vCPUs (AMD EPYC)."]}